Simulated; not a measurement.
{"formula": "PdCm4O7", "space_group": "P-1", "property": "magnetic ground state among collinear orders", "method": {"name": "r²SCAN", "program": "dft", "known_error": "On compounds of Ce, Yb and the actinides in our tests, it told rightly whether a magnet has a net moment or is an antiferromagnet in 29 of 41, and gave moments to 30 of 43 that have no magnetic order."}, "notes": ["The moments are spins alone, and a site's is that within a sphere whose radius is about 0.4 of its atom's shortest bond.", "A label such as Cm1 counts that element's sites, in the structure's order.", "The values with spin–orbit coupling rest on a further run, with no atom moved and the spins started along c. All the others leave it out.", "Nearly all the compounds of Cm from which the hull is built are copies of like elements' compounds, so a missing competing phase is likelier than usual.", "The fillings of the 5f orbitals in these states weren't compared, so some of the difference between them may not be a coupling of the spins.", "The ground state's band edges weren't searched for again with spin–orbit coupling, so its gap with that may be too wide. The ground state's two gaps alone don't show whether spin–orbit coupling has inverted the bands.", "With spin–orbit coupling a gap in r²SCAN is usually too narrow, unless the bands are inverted, so it needn't be nearer the real one than the gap without."], "caution": "Some of these results are doubtful; see the notes after them.", "structure": {"cell": {"a": 6.902, "b": 7.272, "c": 7.896, "alpha": 69.36, "beta": 71.87, "gamma": 84.2}, "sites": [["Pd", "1a", 0, 0, 0], ["Pd", "1b", 0, 0, 0.5], ["Cm", "2i", 0.2086, 0.6276, 0.2844], ["Cm", "2i", 0.2101, 0.6044, 0.7683], ["Cm", "2i", 0.3328, 0.1726, 0.1219], ["Cm", "2i", 0.3629, 0.1432, 0.6446], ["O", "2i", 0.0534, 0.9319, 0.7579], ["O", "2i", 0.1543, 0.415, 0.5949], ["O", "2i", 0.1573, 0.4602, 0.0983], ["O", "2i", 0.2609, 0.8578, 0.4159], ["O", "2i", 0.2955, 0.9273, 0.9938], ["O", "2i", 0.4388, 0.3419, 0.7982], ["O", "2i", 0.4912, 0.2116, 0.3249]], "relaxed_in": "r²SCAN", "starting_structure": "a guess, made by putting other elements into another crystal's structure, with its cell estimated from like compounds, by learned potentials and a fit to DFT's volumes"}, "values": {"magnetic_order": "antiferromagnetic", "kind_of_order_is_decided_in_this_method": true, "net_moment_μB_per_formula_unit": 0.0, "site_moments_μB": {"Cm1": [6.35, -6.35], "Cm2": [6.38, -6.38], "Cm3": [6.3, -6.3], "Cm4": [6.3, -6.3]}, "with_spin_orbit": {"sizes_of_spin_moments_μB": {"Cm": 6.15}}, "without_it_on_the_same_k_points": {"sizes_of_spin_moments_μB": {"Cm": 6.33}}, "list_of_orders": [{"order": "the ground state's order (spins opposed in none of the Cm3–Cm4 pairs at 3.40 Å, all of the Cm4–Cm4 pairs at 3.61 Å, all of the Cm2–Cm3 pairs at 3.62 Å, none of the Cm1–Cm1 pairs at 3.72 Å, none of the Cm1–Cm4 pairs at 4.98 Å, none of the Cm3–Cm4 pairs at 5.05 Å and none of the Cm2–Cm3 pairs at 5.20 Å)", "energy_meV_per_magnetic_atom": -25}, {"order": "spins opposed in all of the Cm3–Cm4 pairs at 3.40 Å, none of the Cm4–Cm4 pairs at 3.61 Å, all of the Cm2–Cm3 pairs at 3.62 Å, none of the Cm1–Cm1 pairs at 3.72 Å, none of the Cm1–Cm4 pairs at 4.98 Å, none of the Cm3–Cm4 pairs at 5.05 Å and none of the Cm2–Cm3 pairs at 5.20 Å", "energy_meV_per_magnetic_atom": -25}, {"order": "spins opposed in all of the Cm3–Cm4 pairs at 3.40 Å, none of the Cm4–Cm4 pairs at 3.61 Å, none of the Cm2–Cm3 pairs at 3.62 Å, all of the Cm1–Cm1 pairs at 3.72 Å, none of the Cm1–Cm4 pairs at 4.98 Å, none of the Cm3–Cm4 pairs at 5.05 Å and none of the Cm2–Cm3 pairs at 5.20 Å", "energy_meV_per_magnetic_atom": -25}, {"order": "spins opposed in none of the Cm3–Cm4 pairs at 3.40 Å, none of the Cm4–Cm4 pairs at 3.61 Å, all of the Cm2–Cm3 pairs at 3.62 Å, all of the Cm1–Cm1 pairs at 3.72 Å, all of the Cm1–Cm4 pairs at 4.98 Å, all of the Cm3–Cm4 pairs at 5.05 Å and all of the Cm2–Cm3 pairs at 5.20 Å", "energy_meV_per_magnetic_atom": -24}, {"order": "parallel spins", "energy_meV_per_magnetic_atom": 0}]}, "ground_state": {"method": "r²SCAN", "program": "dft", "energy_above_hull_meV_per_atom": 3}, "notes_on_the_results": {"notes": ["By their coarse meshes of k-points, the list's energies can be several meV off.", "Spins are parallel out to 3.40 Å, and opposed in all of the Cm4–Cm4 pairs at 3.61 Å and in all of the Cm2–Cm3 pairs at 3.62 Å. The pairs that O bridges at over 140° are Cm–O–Cm at 4.98 to 5.20 Å (159 to 163°), all parallel.", "This is the lowest state found from 48 collinear starts. The list's distances and energies, per Cm, are from rougher runs with fewer k-points, on the structure relaxed from parallel spins. With the full k-points, and relaxed only where that promised a gain, this state lies 25 meV per Cm below parallel spins. Relaxing this order promised next to no gain, so its structure is the one to which the parallel start relaxed. The list leaves out further states, from −24 up.", "At its size, the gap in r²SCAN is typically 20 to 40% too narrow, by our tests, and can be under half the real one."]}}